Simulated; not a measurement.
{"reaction": "Rh(C2H4)Cp + H2 → RhH2(C2H4)Cp", "what": "Oxidative addition in the gas: the metal inserts into the H–H bond of H2.", "abbreviations": {"Cp": "cyclopentadienyl, C5H5"}, "about": "One reaction of two uncharged molecules in the gas. The first is a precursor for atomic layer or chemical vapour deposition, a fragment of one or the product of its earlier exchanges, and the other a co-reactant, etchant, by-product or radical that it may meet. Such reactions run where doses overlap, and are only analogues of those on a surface. The reaction was listed by rule, so the same pair may react faster in another way, and its molecules may never have been made. Each is taken as a monomer, though some, such as BH3 and many of Al's, dimerise. Formulas show which atoms are joined, and no multiple bonds.", "method": {"program": "PySCF 2.15.1, in Gaussian basis sets with density fitting. Elements beyond Kr have scalar-relativistic core potentials, and lighter ones no relativity.", "search": "The learned potential OrbMol-v2 searched each molecule's shapes, conformers and spins. It sought the path from random guesses with the bonds half made, and by drawing the free molecules together, and followed each saddle down on both sides. Isomers of one complex are taken to interconvert freely.", "structures": "The lowest few forms of each molecule and the lowest path's saddles were relaxed in ωB97X-D3(BJ), in def2-TZVP with def2-SVP on C and H. So were that path's intermediates, and the reactants' complex and the deepest one where the potential binds them by over 34 kJ/mol, in one whole spin. That functional also gave the harmonic vibrations (by finite differences), the dipoles, the Mayer bond orders and the Hirshfeld charges, whose free atoms are spherical, spin-restricted Hartree–Fock ones.", "energies": "Single points on those structures in def2-TZVPD, with no counterpoise correction. ωB97M-V is the main method, and each molecule has the spin that is lowest in it. Open shells are unrestricted, and so is a singlet saddle, pair's complex or molecule with a partly filled d shell, where ωB97X-D3(BJ) finds that lower. Those states were tested for stability only in that functional, from which the others start. The d⁰ molecules of Cr, Ru and Os were tested too, unless a doubt says otherwise, but are taken as open shells only where all four functionals prefer that by 8 kJ/mol or more, since exact exchange favours it. Other singlet molecules are restricted and untested. r²SCAN has no exact exchange, and usually puts barriers too low. Spin–orbit coupling is left out, but for the levels of free O, OH and halogen atoms, which are from separate first-order PBE0 runs in our DFT code.", "CCSD(T)": "On restricted Hartree–Fock orbitals with a frozen core, in def2-TZVPP, plus MP2's change on going to def2-QZVPP. It isn't extrapolated to a complete basis. Transition metals' outer s and p shells, and the d shells of Ga to Br and In to I, are correlated in these valence bases with no counterpoise correction, which overbinds their saddles and complexes (by up to 26 kJ/mol, or 39%, in a few tests in MP2).", "thermal_terms": "Ideal gases at 1 bar, of rigid rotors with unscaled harmonic vibrations, each in one conformer. The entropy of modes under about 100 cm⁻¹ is damped by Grimme's formula. All the methods share these terms."}, "known_errors": ["Against measurements on small molecules, ωB97M-V missed three of our five marks. Its reaction enthalpies are off by 7 kJ/mol on average (8%) in 27 cases with no transition metal, which passed, and by 20 (24%) in 14 with one, which missed. Its 16 rates of abstraction are off threefold on average, which passed. Its 12 other rates are off twentyfold, and their changes between like cases by 106%, which missed. The worst are its only two of transition metals: Ti(NMe2)4 with NH3 is ten million times too slow, for no known reason, and Fe(CO)4 with H2, which changes spin, 20,000 times too fast. Its 20 activation energies are off by 7 kJ/mol (42%), which missed. In that order CCSD(T), which lacks that Ti case, is off by 6%, 16%, elevenfold, eightfold and 21%. Four more cases have no calculated rate. Nearly all the rates are of silanes and germanes, and none is of Mo, W, Ru, Rh or Ir, nor of an exchange between centres, a silylation, an addition to an oxo or a transfer of O.", "In 47 random cases with a rate, most of them small, a separate search from other random starts gave one over ten times higher in 1 (2%), by 300,000 times, and over ten times lower in 2.", "DFT refines only the potential's lowest saddle for a stage, unless that fails. "], "molecules": {"Rh(C2H4)Cp": {"spin": "singlet", "other_spins_over_it_kJ_mol": {"triplet": {"ωB97M-V": 27.5, "PW6B95-D3(BJ)": 28.3, "PBE0-D3(BJ)": 26.4, "r²SCAN-D4": 26.0}}, "charges_e": ["Rh +0.31"], "dipole_D": 0.88, "symmetry_number": 1}, "H2": {"spin": "singlet", "reacting_bonds": ["H–H 0.76 Å, order 1.00"], "dipole_D": 0.0, "symmetry_number": 2}, "RhH2(C2H4)Cp": {"spin": "singlet", "reacting_bonds": ["Rh–H 1.54 Å, order 0.84"], "charges_e": ["Rh +0.30"], "dipole_D": 1.39, "symmetry_number": 1}}, "the_parted_bond_in_the_product": "H–H 1.71 Å, order 0.07", "reaction_enthalpy_at_298_K_kJ_mol": {"ωB97M-V": -110.3, "PW6B95-D3(BJ)": -99.5, "PBE0-D3(BJ)": -115.9, "r²SCAN-D4": -129.0, "CCSD(T)": -117.7, "range": "29.5 kJ/mol, 26% of their mean size", "signs": "agree"}, "of_which_zero_point_kJ_mol": 20.8, "reaction_entropy_at_298_K_J_mol_K": -122.8, "ωB97M-V_reaction_free_energy_at_1_bar_kJ_mol": {"100 °C": -64.3, "200 °C": -51.4, "300 °C": -38.3, "400 °C": -25.2}, "doubts": ["A single product has to lose its energy in collisions, so at a reactor's low pressure the rate can be far lower, or the product may fall apart in another way.", "Some of these results are doubtful; see the notes after them."], "notes_on_the_results": {"doubts": ["Its highest saddle lies below the free reactants in electronic energy, where transition-state theory overstates the rate."]}, "run_times": ["search over shapes, conformers and spins, with the learned potential OrbMol-v2, 3 runs (2 to 19 atoms): 12 to 92 s each on 4 vCPUs (Intel Xeon).", "ωB97X-D3(BJ) relaxations and vibrations, and single points in four functionals, in PySCF, 2 runs (17 to 19 atoms): 736 to 2,237 s each on 8 vCPUs (AMD EPYC).", "ωB97X-D3(BJ) relaxations and vibrations, and single points in four functionals, in PySCF (2 atoms): 8 s on 4 vCPUs (AMD EPYC).", "search for a reaction's path, with the learned potential OrbMol-v2 (19 atoms): 339 s on 16 vCPUs (Intel Xeon).", "ωB97X-D3(BJ) single points along a path, in PySCF (19 atoms): 276 s on 8 vCPUs (AMD EPYC).", "ωB97X-D3(BJ) saddle search and vibrations, and single points in four functionals, in PySCF (19 atoms): 2,447 s on 8 vCPUs (AMD EPYC).", "ωB97X-D3(BJ) relaxation of a complex, its vibrations, and single points in four functionals, in PySCF (19 atoms): 984 s on 8 vCPUs (AMD EPYC).", "CCSD(T) in a triple-zeta basis, and MP2 in that and a quadruple-zeta one, in PySCF, 3 runs (17 to 19 atoms): 4,594 to 6,611 s each on 32 vCPUs (AMD EPYC).", "CCSD(T) in a triple-zeta basis, and MP2 in that and a quadruple-zeta one, in PySCF (2 atoms): 4 s on 4 vCPUs (AMD EPYC)."]}